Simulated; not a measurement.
{"material": "Pnma ThSe₂(101) on Pnma CaH₂(001)", "family": "junctions of semiconductors and insulators", "design": {"substrate": "CaH2", "film": "ThSe2", "fit": 1}, "method": "One abrupt interface between two stoichiometric slabs in vacuum, at 0 K, with the film strained to the substrate. Each crystal was relaxed beforehand in r²SCAN+rVV10 in VASP. The learned potential PET-MAD ranked its faces and endings, and with D3 chose the arrangement, and but for a ferromagnet set the film's thinning and inner displacements and each slab's far face, which DFT holds as they are. r²SCAN+rVV10 in our DFT code (PAW, 480 eV, dipole correction) relaxed up to 6 Å on each side of the interface, and the same atoms of each slab alone, for up to three pairs of endings. The values are those of the pair with the highest work of separation less what its two cuts cost in the potential. Band edges are those of the unstrained bulk crystals in HSE06, plus any spin–orbit shift from r²SCAN in VASP, lined up by the atoms' potentials in each slab's middle, and followed to the interface along any field there.", "check_against_measurements": {"summary": "The valence offsets were compared with published measurements on 103 pairs, whatever face was measured, and the conduction offsets on 40, many of them derived from measured gaps. They were 0.91 and 0.93 eV off (root mean square). Half of the valence offsets were within 0.38 eV, but 19 missed by over 1 eV, and the worst by 3.9 eV. Sorted afterwards, those with a face that is said to be made neutral by a partly filled plane, or with a warning of a field, did no better than predicting no change, and those with a gap of over 6 eV were about 1.2 eV off. The work and the dipole are unchecked. About a fifth of the library was added after this comparison: most of its magnets, ordered alloys and semimetals, every crystal of over 24 atoms, and those with Pr, Nd or a noble gas.", "properties": {"valence offset": {"bar": "missed, with a mean error in a change of 0.92 eV, against a bar of 0.35 and 1.76 for predicting no change", "least_change_taken_as_resolved": "0.95 eV"}, "conduction offset": {"bar": "missed, with a mean error in a change of 0.70 eV, against a bar of 0.35 and 1.42 for predicting no change", "least_change_taken_as_resolved": "0.95 eV"}}}, "warnings": ["Nothing tests whether the two crystals would react, or whether this interface could be grown. Other faces, endings or oxygen contents can give very different values."], "caution": "Some of these results are doubtful; see the notes after them.", "substrate": {"formula": "CaH2", "space_group": "Pnma", "lattice_lengths_A": [5.885, 3.543, 6.763], "face": "(001)", "cells_in_the_ending": 1, "outer_planes_before_relaxing": "H, CaH at 0.6 Å, CaH at 1.8 Å, H at 2.4 Å", "hse06_gap_eV": 4.13, "spin_orbit_coupling_included": false, "bare_ionisation_energy_eV": 5.18, "bare_electron_affinity_eV": 1.05}, "film": {"formula": "ThSe2", "space_group": "Pnma", "lattice_lengths_A": [7.611, 4.432, 9.085], "face": "(101)", "cells_in_the_ending": 1, "outer_planes_before_relaxing": "Se, ThSe at 1.9 Å, Se at 2.8 Å", "hse06_gap_eV": 1.05, "spin_orbit_coupling_included": true, "bare_ionisation_energy_eV": 6.32, "bare_electron_affinity_eV": 5.27}, "fit": "2 cells of ThSe₂(101) on 5 of CaH₂(001), with [010] along [120], in 104.2 Å² and 276 atoms; the film is strained by +4.0% and −4.6% in the plane and +0.7% along its normal", "values": {"valence_offset_eV": -0.29, "conduction_offset_eV": -3.37, "work_of_separation_J_per_m2": 0.55, "shortest_distance_across_A": 2.16, "interface_dipole_eV": 0.85, "alignment": "staggered (type II), with the lower conduction edge in ThSe₂ and the higher valence edge in CaH₂"}, "standard_errors": {}, "definitions": {"valence_offset_eV": "The film's valence edge less the substrate's.", "conduction_offset_eV": "The film's conduction edge less the substrate's.", "work_of_separation_J_per_m2": "The energy to part the interface into two relaxed slabs, with the film still strained.", "shortest_distance_across_A": "The shortest distance between an atom of the substrate and one of the film.", "interface_dipole_eV": "How far joining raises the film's levels against the substrate's, from where a common vacuum level puts them."}, "search": ["the learned potential PET-MAD, with D3's dispersion, relaxed 32 placings, and has a work of separation of 0.78 J/m² for this one", "CaH₂ ends, before relaxing and in one cell of its face, in H, CaH at 0.6 Å, CaH at 1.8 Å, H at 2.4 Å", "ThSe₂ ends, before relaxing and in one cell of its face, in Se, ThSe at 1.9 Å, Se at 2.8 Å"], "other_endings": [], "bonding": "shortest distance across 2.16 Å (Th–H, the film's atom first); contacts within 1.17 times their covalent radii and 0.7 Å of both atoms' shortest: Th–H 1.9 per nm² at 2.16–2.22 Å, Se–Ca 5.8 per nm² at 2.95–3.39 Å", "structure": {"cell_A": [[-7.086, 5.885, 0.0], [-10.628, -5.885, 0.0], [0.0, 0.0, 60.48]], "symbols": "H Ca H H Ca H H Ca H H Ca H H Ca H H Ca H H Ca H H Ca H H Ca H H Ca H H Ca H H Ca H H Ca H H Ca H H Ca H H Ca H H Ca H H Ca H H Ca H H Ca H H Ca H H Ca H H Ca H H Ca H H Ca H H Ca H H Ca H H Ca H H Ca H H Ca H H Ca H H Ca H H Ca H H Ca H H Ca H H Ca H H Ca H H Ca H H Ca H H Ca H H Ca H H Ca H H Ca H H Ca H H Ca H H Ca H H Ca H H Ca H H Ca H H Ca H H Ca H H Ca H H Ca H H Ca H H Ca H H Ca H H Ca H H Ca H H Ca H H Ca H Se Th Se Se Th Se Se Th Se Se Se Th Th Se Se Se Th Se Se Th Se Se Se Th Th Se Se Se Th Se Se Th Se Se Se Th Th Se Se Se Th Se Se Th Se Se Th Se Se Th Se Se Th Se Se Th Se Se Se Th Th Se Se Se Th Se Se Th Se Se Se Th Th Se Se Se Th Se Se Th Se Se Se Th Th Se Se Se Th Se Se Th Se Se Th Se", "substrate_atoms": 180, "positions_from_the_learned_potential_A": [[-11.52, 3.16, 7.48], [-6.2, -1.48, 7.97], [-13.29, 0.76, 7.94], [-4.43, -0.79, 9.1], [-11.52, 1.44, 9.21], [-6.2, -2.81, 9.81], [-13.28, 0.14, 10.72], [-4.43, -1.53, 11.18], [-11.51, 2.08, 11.42], [-6.2, -2.1, 12.37], [-13.29, 1.53, 12.64], [-4.43, -0.16, 13.07], [-11.51, 2.78, 14.08], [-6.2, -1.41, 14.51], [-13.29, 0.85, 14.78], [-4.43, -0.85, 15.75], [-11.51, 1.41, 16.03], [-6.2, -2.78, 16.46], [-13.29, 0.16, 17.46], [-4.43, -1.53, 17.89], [-11.51, 2.1, 18.16], [-6.2, -2.1, 19.14], [-13.29, 1.53, 19.41], [-4.43, -0.16, 19.84], [-11.51, 2.78, 20.84], [-6.2, -1.41, 21.27], [-13.28, 0.84, 21.51], [-4.43, -0.84, 22.48], [-11.47, 1.39, 22.76], [-6.08, -2.83, 23.15], [-13.05, 0.05, 24.04], [-4.43, -1.55, 24.65], [-11.44, 2.12, 24.86], [-6.12, -2.18, 25.91], [-13.35, 1.49, 25.84], [-4.6, 0.06, 26.14], [-7.97, 3.16, 7.48], [-9.74, 4.4, 7.97], [-9.75, 0.76, 7.94], [-7.97, 5.1, 9.1], [-7.97, 1.44, 9.21], [-9.75, 3.07, 9.81], [-9.74, 0.14, 10.72], [-7.97, 4.36, 11.18], [-7.97, 2.08, 11.42], [-9.74, 3.79, 12.37], [-9.74, 1.53, 12.64], [-0.89, -0.16, 13.07], [-7.97, 2.78, 14.08], [-2.66, -1.41, 14.51], [-9.74, 0.85, 14.78], [-7.97, 5.04, 15.75], [-7.97, 1.41, 16.03], [-9.74, 3.1, 16.46], [-9.74, 0.16, 17.46], [-7.97, 4.35, 17.89], [-7.97, 2.1, 18.16], [-9.74, 3.79, 19.14], [-9.74, 1.53, 19.41], [-0.89, -0.16, 19.84], [-7.97, 2.78, 20.84], [-2.66, -1.41, 21.27], [-9.72, 0.83, 21.5], [-8.0, 5.0, 22.42], [-7.96, 1.4, 22.75], [-9.71, 3.09, 23.15], [-9.71, 0.22, 24.1], [-8.04, 4.28, 24.56], [-8.0, 2.1, 24.86], [-9.72, 3.76, 25.99], [-9.72, 1.4, 26.13], [-0.69, 0.16, 27.01], [-4.43, 3.16, 7.48], [-6.2, 4.4, 7.97], [-6.2, 0.76, 7.94], [-15.06, -0.79, 9.1], [-4.43, 1.44, 9.21], [-6.2, 3.07, 9.81], [-6.2, 0.14, 10.72], [-15.06, -1.53, 11.18], [-4.43, 2.08, 11.42], [-6.2, 3.79, 12.37], [-6.2, 1.53, 12.64], [-15.06, -0.16, 13.07], [-4.43, 2.78, 14.08], [-6.2, 4.47, 14.51], [-6.2, 0.85, 14.78], [-15.06, -0.85, 15.75], [-4.43, 1.41, 16.03], [-6.2, 3.1, 16.46], [-6.2, 0.16, 17.46], [-15.06, -1.53, 17.89], [-4.43, 2.1, 18.16], [-6.2, 3.79, 19.14], [-6.2, 1.53, 19.41], [-15.06, -0.16, 19.84], [-4.43, 2.78, 20.84], [-6.2, 4.47, 21.27], [-6.19, 0.84, 21.5], [-15.08, -0.81, 22.49], [-4.43, 1.41, 22.79], [-6.19, 3.08, 23.14], [-6.2, 0.29, 24.06], [-15.19, -1.49, 24.6], [-4.28, 2.19, 24.87], [-6.3, 3.74, 25.68], [-6.14, 1.61, 26.09], [-15.08, 0.56, 24.8], [-11.52, -2.73, 7.48], [-13.28, -1.48, 7.97], [-2.66, 0.76, 7.94], [-11.51, -0.79, 9.1], [-11.52, -4.44, 9.21], [-13.29, -2.81, 9.81], [-2.66, 0.14, 10.72], [-11.51, -1.53, 11.18], [-11.51, -3.8, 11.42], [-13.29, -2.1, 12.37], [-2.66, 1.53, 12.64], [-11.51, -0.16, 13.07], [-11.51, -3.1, 14.08], [-13.29, -1.41, 14.51], [-2.66, 0.85, 14.78], [-11.51, -0.85, 15.75], [-11.51, -4.47, 16.03], [-13.29, -2.78, 16.46], [-2.66, 0.16, 17.46], [-11.51, -1.53, 17.89], [-11.51, -3.79, 18.16], [-13.29, -2.1, 19.14], [-2.66, 1.53, 19.41], [-11.51, -0.16, 19.84], [-11.51, -3.1, 20.84], [-13.29, -1.41, 21.27], [-2.69, 0.84, 21.5], [-11.47, -0.87, 22.46], [-11.57, -4.51, 22.73], [-13.32, -2.74, 23.16], [-2.64, 0.05, 24.13], [-11.46, -1.5, 24.66], [-11.73, -3.81, 24.82], [-4.19, 2.62, 27.3], [-2.73, 1.11, 26.21], [-11.6, 0.15, 26.31], [-7.97, -2.73, 7.48], [-9.74, -1.48, 7.97], [-9.75, -5.13, 7.94], [-7.97, -0.79, 9.1], [-15.06, 1.44, 9.21], [-9.75, -2.81, 9.81], [-16.83, 0.14, 10.72], [-7.97, -1.53, 11.18], [-7.97, -3.8, 11.42], [-9.74, -2.1, 12.37], [-9.74, -4.35, 12.64], [-7.97, -0.16, 13.07], [-7.97, -3.1, 14.08], [-9.74, -1.41, 14.51], [-9.74, -5.04, 14.78], [-7.97, -0.85, 15.75], [-15.06, 1.41, 16.03], [-9.74, -2.78, 16.46], [-16.83, 0.16, 17.46], [-7.97, -1.53, 17.89], [-7.97, -3.79, 18.16], [-9.74, -2.1, 19.14], [-9.74, -4.35, 19.41], [-7.97, -0.16, 19.84], [-7.97, -3.1, 20.84], [-9.74, -1.41, 21.27], [-9.74, -5.04, 21.51], [-7.96, -0.88, 22.51], [-15.03, 1.45, 22.8], [-9.87, -2.93, 23.21], [-17.2, 0.1, 24.03], [-7.84, -1.3, 24.78], [-7.91, -3.37, 24.77], [-9.66, -1.99, 25.72], [-9.71, -4.22, 25.63], [-7.86, 0.25, 26.45], [-5.6, 0.96, 53.0], [-6.95, 2.92, 51.4], [-10.96, -5.42, 51.08], [-8.8, -2.79, 50.4], [-15.33, 0.2, 49.67], [-6.09, 0.47, 49.65], [-6.35, 3.87, 48.6], [-7.61, -1.41, 48.11], [-13.98, 1.73, 47.69], [-10.25, -4.73, 47.2], [-4.77, -1.54, 46.88], [-8.63, 4.71, 46.89], [-15.0, 0.36, 45.29], [-8.18, -2.09, 45.27], [-6.25, 3.98, 44.96], [-6.05, 0.55, 44.36], [-5.41, -2.26, 43.92], [-10.16, -4.6, 43.55], [-14.08, 1.56, 42.7], [-8.21, 5.11, 42.33], [-4.02, -0.65, 41.89], [-7.36, -1.14, 41.29], [-16.06, -0.94, 40.98], [-9.24, -3.4, 40.96], [-4.99, -1.88, 39.41], [-8.8, 4.49, 39.39], [-13.96, 1.74, 39.08], [-10.22, -4.63, 38.48], [-6.03, 4.33, 38.05], [-7.24, -0.96, 37.67], [-4.07, -0.68, 36.83], [-8.83, -3.02, 36.45], [-15.27, 0.05, 36.01], [-0.89, -0.44, 35.42], [-6.05, -3.19, 35.1], [-6.32, 0.24, 35.09], [-16.22, -1.2, 33.52], [-9.45, -3.72, 33.51], [-7.52, 2.35, 33.14], [-7.35, -1.11, 32.64], [-13.72, 2.02, 32.26], [-0.81, -0.4, 31.8], [-15.27, 0.09, 30.84], [-6.03, 0.45, 30.67], [-5.45, -2.46, 29.9], [-6.77, 3.07, 29.12], [-10.76, -5.25, 29.13], [-15.29, 0.03, 27.58], [-9.14, 3.9, 53.0], [-3.41, -0.02, 51.4], [-14.51, -2.47, 51.08], [-12.34, 0.15, 50.4], [-11.79, -2.75, 49.67], [-9.63, 3.41, 49.65], [-2.8, 0.93, 48.6], [-11.16, 1.53, 48.11], [-10.44, -1.21, 47.69], [-13.8, -1.78, 47.2], [-8.31, 1.4, 46.88], [-5.09, 1.76, 46.89], [-11.45, -2.58, 45.29], [-11.73, 0.85, 45.27], [-2.71, 1.04, 44.96], [-9.6, 3.5, 44.36], [-8.95, 0.69, 43.92], [-13.7, -1.66, 43.55], [-10.54, -1.38, 42.7], [-4.66, 2.17, 42.33], [-7.56, 2.29, 41.89], [-10.9, 1.8, 41.29], [-12.51, -3.88, 40.98], [-12.78, -0.46, 40.96], [-8.53, 1.06, 39.41], [-5.26, 1.55, 39.39], [-10.42, -1.21, 39.08], [-13.76, -1.69, 38.48], [-2.48, 1.38, 38.05], [-10.78, 1.98, 37.67], [-7.62, 2.26, 36.83], [-12.37, -0.08, 36.45], [-11.72, -2.89, 36.01], [-4.44, 2.5, 35.42], [-9.59, -0.24, 35.1], [-9.86, 3.18, 35.09], [-12.68, -4.15, 33.53], [-13.0, -0.78, 33.5], [-3.99, -0.58, 33.14], [-10.89, 1.83, 32.66], [-10.18, -0.92, 32.27], [-4.36, 2.57, 31.8], [-11.7, -2.9, 30.88], [-9.58, 3.38, 30.68], [-9.04, 0.5, 29.9], [-3.19, 0.22, 29.2], [-14.23, -2.28, 29.15], [-11.74, -2.83, 27.67]], "relaxed_positions_A": [[-11.52, 3.16, 7.48], [-6.2, -1.48, 7.97], [-13.29, 0.76, 7.94], [-4.43, -0.79, 9.1], [-11.52, 1.44, 9.21], [-6.2, -2.81, 9.81], [-13.28, 0.14, 10.72], [-4.43, -1.53, 11.18], [-11.51, 2.08, 11.42], [-6.2, -2.1, 12.37], [-13.29, 1.53, 12.64], [-4.43, -0.16, 13.07], [-11.51, 2.78, 14.08], [-6.2, -1.41, 14.51], [-13.29, 0.85, 14.78], [-4.43, -0.85, 15.75], [-11.51, 1.41, 16.03], [-6.2, -2.78, 16.46], [-13.29, 0.16, 17.46], [-4.43, -1.53, 17.89], [-11.51, 2.1, 18.16], [-6.2, -2.1, 19.14], [-13.29, 1.53, 19.41], [-4.43, -0.16, 19.84], [-11.51, 2.78, 20.84], [-6.2, -1.41, 21.27], [-13.28, 0.85, 21.53], [-4.43, -0.85, 22.52], [-11.48, 1.4, 22.74], [-6.1, -2.83, 23.23], [-13.05, 0.04, 24.09], [-4.44, -1.55, 24.69], [-11.44, 2.12, 24.88], [-6.12, -2.19, 26.0], [-13.35, 1.5, 25.83], [-4.61, 0.05, 26.27], [-7.97, 3.16, 7.48], [-9.74, 4.4, 7.97], [-9.75, 0.76, 7.94], [-7.97, 5.1, 9.1], [-7.97, 1.44, 9.21], [-9.75, 3.07, 9.81], [-9.74, 0.14, 10.72], [-7.97, 4.36, 11.18], [-7.97, 2.08, 11.42], [-9.74, 3.79, 12.37], [-9.74, 1.53, 12.64], [-0.89, -0.16, 13.07], [-7.97, 2.78, 14.08], [-2.66, -1.41, 14.51], [-9.74, 0.85, 14.78], [-7.97, 5.04, 15.75], [-7.97, 1.41, 16.03], [-9.74, 3.1, 16.46], [-9.74, 0.16, 17.46], [-7.97, 4.35, 17.89], [-7.97, 2.1, 18.16], [-9.74, 3.79, 19.14], [-9.74, 1.53, 19.41], [-0.89, -0.16, 19.84], [-7.97, 2.78, 20.84], [-2.66, -1.41, 21.27], [-9.72, 0.83, 21.52], [-8.0, 5.0, 22.45], [-7.96, 1.39, 22.75], [-9.71, 3.08, 23.2], [-9.72, 0.19, 24.16], [-8.03, 4.27, 24.56], [-7.99, 2.09, 24.89], [-9.7, 3.79, 26.11], [-9.74, 1.41, 26.11], [-0.68, 0.18, 27.05], [-4.43, 3.16, 7.48], [-6.2, 4.4, 7.97], [-6.2, 0.76, 7.94], [-15.06, -0.79, 9.1], [-4.43, 1.44, 9.21], [-6.2, 3.07, 9.81], [-6.2, 0.14, 10.72], [-15.06, -1.53, 11.18], [-4.43, 2.08, 11.42], [-6.2, 3.79, 12.37], [-6.2, 1.53, 12.64], [-15.06, -0.16, 13.07], [-4.43, 2.78, 14.08], [-6.2, 4.47, 14.51], [-6.2, 0.85, 14.78], [-15.06, -0.85, 15.75], [-4.43, 1.41, 16.03], [-6.2, 3.1, 16.46], [-6.2, 0.16, 17.46], [-15.06, -1.53, 17.89], [-4.43, 2.1, 18.16], [-6.2, 3.79, 19.14], [-6.2, 1.53, 19.41], [-15.06, -0.16, 19.84], [-4.43, 2.78, 20.84], [-6.2, 4.47, 21.27], [-6.19, 0.84, 21.53], [-15.08, -0.81, 22.48], [-4.43, 1.4, 22.79], [-6.18, 3.09, 23.2], [-6.18, 0.28, 24.13], [-15.18, -1.52, 24.53], [-4.24, 2.18, 24.95], [-6.27, 3.8, 25.77], [-6.13, 1.63, 26.1], [-15.1, 0.54, 24.87], [-11.52, -2.73, 7.48], [-13.28, -1.48, 7.97], [-2.66, 0.76, 7.94], [-11.51, -0.79, 9.1], [-11.52, -4.44, 9.21], [-13.29, -2.81, 9.81], [-2.66, 0.14, 10.72], [-11.51, -1.53, 11.18], [-11.51, -3.8, 11.42], [-13.29, -2.1, 12.37], [-2.66, 1.53, 12.64], [-11.51, -0.16, 13.07], [-11.51, -3.1, 14.08], [-13.29, -1.41, 14.51], [-2.66, 0.85, 14.78], [-11.51, -0.85, 15.75], [-11.51, -4.47, 16.03], [-13.29, -2.78, 16.46], [-2.66, 0.16, 17.46], [-11.51, -1.53, 17.89], [-11.51, -3.79, 18.16], [-13.29, -2.1, 19.14], [-2.66, 1.53, 19.41], [-11.51, -0.16, 19.84], [-11.51, -3.1, 20.84], [-13.29, -1.41, 21.27], [-2.7, 0.84, 21.53], [-11.47, -0.87, 22.49], [-11.57, -4.51, 22.74], [-13.34, -2.73, 23.18], [-2.64, 0.03, 24.21], [-11.44, -1.49, 24.65], [-11.76, -3.8, 24.89], [-4.21, 2.48, 27.42], [-2.73, 1.08, 26.24], [-11.61, 0.15, 26.42], [-7.97, -2.73, 7.48], [-9.74, -1.48, 7.97], [-9.75, -5.13, 7.94], [-7.97, -0.79, 9.1], [-15.06, 1.44, 9.21], [-9.75, -2.81, 9.81], [-16.83, 0.14, 10.72], [-7.97, -1.53, 11.18], [-7.97, -3.8, 11.42], [-9.74, -2.1, 12.37], [-9.74, -4.35, 12.64], [-7.97, -0.16, 13.07], [-7.97, -3.1, 14.08], [-9.74, -1.41, 14.51], [-9.74, -5.04, 14.78], [-7.97, -0.85, 15.75], [-15.06, 1.41, 16.03], [-9.74, -2.78, 16.46], [-16.83, 0.16, 17.46], [-7.97, -1.53, 17.89], [-7.97, -3.79, 18.16], [-9.74, -2.1, 19.14], [-9.74, -4.35, 19.41], [-7.97, -0.16, 19.84], [-7.97, -3.1, 20.84], [-9.74, -1.41, 21.27], [-9.74, -5.03, 21.54], [-7.97, -0.9, 22.56], [-15.04, 1.45, 22.8], [-9.88, -2.94, 23.32], [-17.21, 0.1, 24.07], [-7.85, -1.29, 24.83], [-7.93, -3.38, 24.83], [-9.67, -1.98, 25.82], [-9.73, -4.21, 25.64], [-7.86, 0.27, 26.57], [-5.59, 0.95, 53.04], [-6.94, 2.91, 51.45], [-10.96, -5.42, 51.13], [-8.79, -2.8, 50.45], [-15.32, 0.19, 49.72], [-6.08, 0.46, 49.7], [-6.34, 3.86, 48.65], [-7.61, -1.42, 48.16], [-13.97, 1.72, 47.74], [-10.25, -4.73, 47.24], [-4.76, -1.55, 46.93], [-8.63, 4.7, 46.94], [-14.99, 0.36, 45.34], [-8.18, -2.1, 45.32], [-6.25, 3.97, 45.0], [-6.05, 0.55, 44.41], [-5.4, -2.26, 43.97], [-10.15, -4.61, 43.6], [-14.07, 1.55, 42.75], [-8.2, 5.1, 42.37], [-4.01, -0.65, 41.94], [-7.35, -1.14, 41.34], [-16.05, -0.95, 41.03], [-9.23, -3.41, 41.01], [-4.98, -1.89, 39.46], [-8.8, 4.48, 39.44], [-13.95, 1.73, 39.13], [-10.21, -4.64, 38.53], [-6.02, 4.32, 38.09], [-7.23, -0.97, 37.72], [-4.07, -0.69, 36.87], [-8.82, -3.03, 36.5], [-15.26, 0.04, 36.06], [-0.89, -0.45, 35.46], [-6.04, -3.19, 35.15], [-6.31, 0.23, 35.13], [-16.21, -1.2, 33.54], [-9.43, -3.7, 33.58], [-7.5, 2.37, 33.24], [-7.31, -1.07, 32.64], [-13.7, 2.02, 32.33], [-0.79, -0.38, 31.86], [-15.25, 0.11, 30.94], [-5.98, 0.46, 30.62], [-5.41, -2.45, 30.01], [-6.78, 3.1, 29.19], [-10.74, -5.22, 29.15], [-15.27, 0.07, 27.69], [-9.14, 3.9, 53.04], [-3.4, -0.03, 51.45], [-14.5, -2.48, 51.13], [-12.33, 0.14, 50.45], [-11.78, -2.75, 49.72], [-9.62, 3.4, 49.7], [-2.8, 0.92, 48.65], [-11.15, 1.53, 48.16], [-10.43, -1.22, 47.74], [-13.79, -1.79, 47.24], [-8.31, 1.39, 46.93], [-5.08, 1.76, 46.94], [-11.45, -2.59, 45.34], [-11.72, 0.84, 45.32], [-2.7, 1.03, 45.0], [-9.59, 3.49, 44.41], [-8.94, 0.68, 43.97], [-13.7, -1.67, 43.6], [-10.53, -1.39, 42.75], [-4.66, 2.16, 42.37], [-7.55, 2.29, 41.94], [-10.89, 1.8, 41.34], [-12.51, -3.89, 41.03], [-12.78, -0.47, 41.01], [-8.53, 1.05, 39.46], [-5.25, 1.54, 39.44], [-10.41, -1.21, 39.13], [-13.75, -1.7, 38.53], [-2.48, 1.38, 38.09], [-10.77, 1.97, 37.72], [-7.61, 2.25, 36.87], [-12.36, -0.08, 36.5], [-11.72, -2.9, 36.06], [-4.43, 2.5, 35.46], [-9.59, -0.25, 35.15], [-9.86, 3.17, 35.13], [-12.68, -4.15, 33.53], [-12.98, -0.77, 33.57], [-3.98, -0.56, 33.24], [-10.85, 1.85, 32.68], [-10.16, -0.93, 32.33], [-4.35, 2.58, 31.81], [-11.69, -2.88, 30.95], [-9.51, 3.39, 30.67], [-9.0, 0.49, 30.01], [-3.14, 0.16, 29.3], [-14.22, -2.23, 29.12], [-11.75, -2.84, 27.75]], "largest_force_eV_per_A": 0.073}, "notes_on_the_results": {"warnings": ["The interface has rearranged, moving an atom of H in CaH₂ by 2.5 Å. The work includes that, and another search could end elsewhere."]}, "run_times": ["structure search with the learned potential PET-MAD and D3 (276 atoms): 547 s on 16 vCPUs (AMD EPYC).", "r²SCAN+rVV10 potentials and edges of a bulk crystal in our DFT code, 2 runs (12 atoms): 4 to 7 s each on 16 vCPUs (AMD EPYC).", "HSE06 band edges of a bulk crystal in our DFT code, 2 runs (12 atoms): 5 to 12 s each on 16 vCPUs (AMD EPYC).", "r²SCAN+rVV10 relaxation of a slab in our DFT code, 3 runs (96 to 276 atoms): 93 to 1,101 s each on 16 vCPUs (AMD EPYC, Intel Xeon).", "r²SCAN+rVV10 single point of a slab in our DFT code, 3 runs (96 to 276 atoms): 98 to 601 s each on 16 vCPUs (AMD EPYC, Intel Xeon)."]}